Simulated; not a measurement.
{"property": "local vibrational modes of a defect", "host": "polar orthorhombic HfO₂", "formula": "HfO2", "defect": "Si on a site of Hf paired with Si on a site of Hf", "symbol": "Si_Hf–Si_Hf", "charge": "0", "space_group_of_the_host": "Pca2_1", "series": ["Local modes of Si on a site of Hf paired with another defect, in polar orthorhombic HfO₂", "Local modes of Si_Hf–Si_Hf in polar orthorhombic HfO₂, by charge", "Local modes of Si_Hf–Si_Hf(0) across hosts"], "method": "Every value is calculated by DFT, and not measured, in the plane-wave PAW program VASP 6.6.1, and is in the meta-GGA r²SCAN unless it's under another method's name. The cell has 144 sites, on the lattice of r²SCAN in our DFT code, with one mean-value k-point, a cutoff of 500 eV and the PAW files Hf_sv_GW, O_GW_new and Si. Each run began with a rough one in PBEsol. The form and spin that it starts from were the lowest at this charge in HSE06, in a search of many sites, shapes and spins in our DFT code, on an earlier build, in which this charge is stable for some Fermi levels. That leaves out states whose carrier spreads into the host's bands. Such a search misses a lower form in about 4% of cases. r²SCAN relaxed that start, and moved each light atom (Si#2 and Si#1) by ±0.02 Å along three axes. The other force constants began as the perfect supercell's in r²SCAN, with guessed springs for new bonds. Those that a local mode needs were then calculated, by further moves along it, until at least 95% of it lay along calculated moves. That analysis is by our own code. To compare methods, r²SCAN, the screened hybrid HSE06 and the GGAs PBEsol and RPBE were each set to relax the defect in a cell of 96 sites with one k-point, and to move it there along the highest of those modes, up to three (only the highest of a degenerate set), allowing for a small change in their shape. All keep that one lattice. Each method's own would change its values. There is no dispersion term, spin–orbit coupling, temperature or zero-point expansion of the lattice.", "lab_check": "For modes of heavier atoms, r²SCAN passed a check against 45 measured lines in semiconductors, with none in an oxide. It found no mode for one. Its harmonic values of the rest were 2.0% off on average and 9% at worst, and its changes between defects in one host were 8% off, with the right sign in 269 of the 270 that were over 3%. HSE06 was about 2% off, and PBEsol and RPBE 3 to 4% too low. Over both H and heavier atoms, 45 isotope shifts were 4.6% off. Most of the measured lines were read in abstracts, reviews and tables, and no mode in a gap of the host's bands was among them.", "known_error": "Most defects' modes in such crystals differ by under 3% between this cell and a smaller one. But among those for which the smaller was given up, as here, they differed by up to 15%, and no cell larger than this one was tried. Harder PAW files at 950 eV changed 115 defects' modes by 0.5% on average and 7% at most. Moving every atom changed three defects' by at most 0.2%. A mode near a band's edge can count as local in one cell and not in another, and one can be missed if it's weakly localised, above all in a gap, or if it lies mostly on a displaced neighbour. Under 1,000 cm⁻¹ HSE06's values, which come from its forces, are now and then rough. ", "definitions": "A local mode here lies outside the perfect crystal's phonon bands (over 1% above their top, or in a gap and 2.5% clear of them), and has at least 30% of its kinetic energy on the light atoms and their neighbours. The defect's other atoms may have modes of their own, which are given apart, and only where they were calculated and lie over 2% above the bands. The point group is that of the atoms within about 3 Å of the defect, to 0.05 Å. Modes that it makes degenerate are given as one, at their mean, since the cell's shape and its k-points can split them, and can lower the point group too. Wavenumbers are harmonic unless they're called anharmonic, and are for each element's commonest isotope. Whether a mode shows in infrared absorption or Raman scattering isn't calculated. A light atom's force constants and own wavenumbers are with every other atom held, along its three principal axes, and aren't lines of a spectrum. Its quartiles are those of the wavenumbers among which its kinetic energy along that axis is shared once all atoms move. Inside the host's bands these are rough, since they rest mostly on the perfect crystal's force constants, and are no sharp lines. A small v is a vacancy.", "notes": ["A smaller cell, of 96 sites, was tried first and given up. A light atom's bond came out 1.9% off the search's.", "PBEsol has no value for a mode that may mix strongly with others in that method, or that it found unstable.", "RPBE has no value for a mode that may mix strongly with others in that method, or that it found unstable.", "r²SCAN on a shifted 2×2×2 k-mesh has no value for a mode that may mix strongly with others in that method, or that it found unstable."], "structure_in_r²SCAN": {"shape": "One Si lies 0.30 Å from a 7-fold site of Hf, with 5 O at 1.73 to 1.86 Å. One Si lies on a 7-fold site of Hf, with 5 O at 1.71 to 1.86 Å. Those two atoms are 3.87 Å apart. Of the host's other atoms, these have drawn apart: Hf–O from 2.24 to 2.95 Å.", "point_group": "C1", "atoms_Å": {"Si#1": "0.000 0.000 0.000", "Si#2": "-2.667 -2.805 -0.096", "O#3": "-3.600 -4.069 -0.761", "O#4": "-2.300 -1.747 -1.395", "O#5": "-0.951 1.224 -0.759", "O#6": "0.415 0.769 1.546", "O#7": "-2.221 -3.451 1.499", "O#8": "0.381 -1.168 -1.288", "O#9": "-1.220 -1.001 0.908", "O#10": "-3.848 -1.696 0.791", "O#11": "1.542 0.760 -0.704", "O#12": "-1.094 -3.598 -0.708", "O#13": "-4.720 -1.278 -1.621"}, "largest_force_left_eV/Å": 0.006}, "electrons_in_r²SCAN": {"net_spin_μB": 0, "least_gap_within_one_spin_at_the_k_point_eV": 4.71, "energies_of_other_net_spins_above_it_unrelaxed_with_96_sites_eV": {"2 μB": 4.89}}, "top_of_the_host's_phonon_bands_in_r²SCAN": "786 cm⁻¹, from the force constants of a perfect cell of 144 sites. Those lack the long-range field of the longest longitudinal optical waves, which may lie higher, or in a gap. Without that field a gap among the optical bands can also close, and a mode in it then isn't listed.", "local_modes": [{"r²SCAN_wavenumber_cm⁻¹": 838, "degeneracy": 1, "lies": "7% above the host's phonon bands", "motion": "It's mostly a motion of other atoms, with under a tenth of its kinetic energy on Si#2 and Si#1.", "shares_of_its_kinetic_energy": {"O#4": 0.53, "O#12": 0.19, "O#13": 0.07, "Si#2": 0.05, "O#3": 0.02}, "moves_for_a_longest_of_1": {"Si#2": "0.00 -0.14 0.18", "O#3": "-0.14 -0.13 -0.04", "O#4": "-0.26 0.75 -0.61", "O#8": "0.02 0.05 0.00", "O#9": "0.03 0.06 0.02", "O#10": "-0.06 0.07 -0.01", "O#12": "0.36 -0.46 0.14", "O#13": "0.27 0.23 0.09"}, "changes_of_bonds_with_those_moves": {"Si#2–O#3": 0.16, "Si#2–O#4": 1.09, "Si#2–O#7": -0.18, "Si#2–O#12": 0.45}, "isotopes_in_r²SCAN": [{"change": "³⁰Si in place of ²⁸Si at Si#2 and Si#1", "wavenumber_cm⁻¹": 837, "shift_cm⁻¹": -1.2}, {"change": "¹⁸O in place of ¹⁶O at O#4", "wavenumber_cm⁻¹": 812, "shift_cm⁻¹": -25.6}], "by_method_with_96_sites_cm⁻¹": {"r²SCAN": 843, "HSE06": 843, "PBEsol": 820, "RPBE": 837, "r²SCAN on a shifted 2×2×2 k-mesh": 843}, "methods'_range_as_%_of_their_mean": 2.7}, {"r²SCAN_wavenumber_cm⁻¹": 798, "degeneracy": 1, "lies": "2% above the host's phonon bands, but so near them that the longest longitudinal optical waves, which the cell lacks, may reach it", "motion": "It's mostly a motion of other atoms, with under a tenth of its kinetic energy on Si#2 and Si#1.", "shares_of_its_kinetic_energy": {"O#8": 0.36, "O#11": 0.28, "O#5": 0.05, "O#3": 0.03}, "moves_for_a_longest_of_1": {"Si#1": "0.09 0.00 0.08", "Si#2": "-0.07 -0.13 0.07", "O#3": "0.17 0.19 0.06", "O#4": "0.10 0.01 -0.11", "O#5": "-0.27 0.23 -0.09", "O#6": "-0.03 0.12 0.08", "O#7": "-0.02 0.04 -0.06", "O#8": "-0.35 -0.76 -0.55", "O#9": "-0.13 -0.07 0.03", "O#11": "0.49 0.70 0.20", "O#12": "-0.06 0.17 -0.13", "O#13": "0.04 0.06 0.04"}, "changes_of_bonds_with_those_moves": {"Si#2–O#3": -0.36, "Si#2–O#4": 0.26, "Si#2–O#7": -0.17, "Si#1–O#5": 0.43, "Si#1–O#8": 0.86, "Si#1–O#9": 0.15, "Si#1–O#11": 0.58}, "isotopes_in_r²SCAN": [{"change": "³⁰Si in place of ²⁸Si at Si#2 and Si#1", "wavenumber_cm⁻¹": 798, "shift_cm⁻¹": -0.6}], "note": "In a cell of 96 sites with one k-point it changed its shape, or by over 6%, so its value is less sure, and the methods aren't compared on it."}], "modes_above_the_bands_on_the_defect's_other_atoms": [{"r²SCAN_wavenumber_cm⁻¹": 830, "atom_with_the_largest_share": "O (55%), 3.0 Å from the nearest light atom, with Hf at 1.96 Å, Hf at 1.97 Å, Hf at 2.08 Å, O at 2.43 Å and O at 2.44 Å"}], "light_atoms_in_r²SCAN": [{"atom": "Si#2", "neighbours_Å": {"O#3": 1.707, "O#4": 1.716, "O#7": 1.778, "O#10": 1.847, "O#12": 1.865}, "principal_axes": [{"axis": "-0.13 -0.61 0.78", "force_constant_eV/Å²": 32.3, "own_wavenumber_cm⁻¹": 560, "quartiles_cm⁻¹": [390, 520, 670]}, {"axis": "0.55 0.61 0.57", "force_constant_eV/Å²": 26.2, "own_wavenumber_cm⁻¹": 505, "quartiles_cm⁻¹": [280, 460, 610]}, {"axis": "0.82 -0.51 -0.26", "force_constant_eV/Å²": 16.1, "own_wavenumber_cm⁻¹": 396, "quartiles_cm⁻¹": [290, 370, 440]}]}, {"atom": "Si#1", "neighbours_Å": {"O#5": 1.726, "O#6": 1.776, "O#8": 1.78, "O#9": 1.821, "O#11": 1.857}, "principal_axes": [{"axis": "-0.02 0.54 0.84", "force_constant_eV/Å²": 27.3, "own_wavenumber_cm⁻¹": 515, "quartiles_cm⁻¹": [410, 500, 590]}, {"axis": "-0.57 0.68 -0.45", "force_constant_eV/Å²": 22.9, "own_wavenumber_cm⁻¹": 472, "quartiles_cm⁻¹": [250, 430, 590]}, {"axis": "0.82 0.49 -0.30", "force_constant_eV/Å²": 18.4, "own_wavenumber_cm⁻¹": 423, "quartiles_cm⁻¹": [330, 400, 460]}]}], "bonds_by_method_with_96_sites_Å": {"mean from Si#2 to O#3 and O#4": {"r²SCAN": 1.707, "HSE06": 1.706, "PBEsol": 1.72, "RPBE": 1.715, "r²SCAN on a shifted 2×2×2 k-mesh": 1.707}, "mean from Si#1 to O#5, O#6 and O#8": {"r²SCAN": 1.745, "HSE06": 1.741, "PBEsol": 1.761, "RPBE": 1.766, "r²SCAN on a shifted 2×2×2 k-mesh": 1.745}}, "host_crystal": {"primitive_cell_Å": ["0.0000 5.0301 0.0000", "0.0000 0.0000 5.0588", "5.2461 0.0000 0.0000"], "supercell_matrices": {"144 sites": [[-2, 1, -1], [1, -2, -1], [-1, -2, 1]], "96 sites": [[0, 0, 2], [1, 2, 0], [-2, 0, 1]]}}, "run_times": ["r²SCAN relaxation, force constants and local modes, in VASP, in the small cell (96 atoms): 9,910 s on 32 vCPUs (AMD EPYC).", "r²SCAN relaxation, force constants and local modes, in VASP, in the main cell (144 atoms): 12,947 s on 32 vCPUs (AMD EPYC).", "r²SCAN relaxation and displacements, in VASP, in the small cell (96 atoms): 3,872 s on 16 vCPUs (AMD EPYC).", "HSE06 relaxation and displacements, in VASP, in the small cell (96 atoms): 8,993 s on 32 vCPUs (AMD EPYC).", "PBEsol relaxation and displacements, in VASP, in the small cell (96 atoms): 1,407 s on 16 vCPUs (Intel Xeon).", "RPBE relaxation and displacements, in VASP, in the small cell (96 atoms): 2,057 s on 16 vCPUs (AMD EPYC).", "r²SCAN relaxation and displacements, in VASP, in the small cell, on a 2×2×2 k-mesh (96 atoms): 2,217 s on 32 vCPUs (Intel Xeon).", "r²SCAN single point at another spin, in VASP, in the small cell (96 atoms): 229 s on 32 vCPUs (Intel Xeon)."]}